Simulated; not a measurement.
{"formula": "Hf3Co2Ga4", "space_group": "P-6", "property": "orbital make-up of the electronic states", "method": {"name": "r²SCAN, with Löwdin's projections of the states", "program": "our DFT code", "known_error": "In our tests on 61 crystals, our DFT code and VASP agreed within 0.05 eV on a centre and 1 point on a share nine times in ten, but another choice of orbitals often changes a share by 10 to 60% of itself, and typically moves a centre by 0.1 eV, or by 0.3 for an early metal's d and 0.7 for a metal's p."}, "notes": ["Our DFT code projects the states on free atoms' orbitals, made orthogonal by Löwdin's method, and our own script averages over energy, so counts and shares are approximate.", "A shell's centre is the mean energy of the middle 80% of its filled states, over all its element's atoms, and its marks are the means around their 10% and 90% points. Its count includes its share of the bonds, so a formally empty shell has one too.", "Energies are from the Fermi level, and states are counted down to −12 eV, or −17 for Hf 5d, Ga 4s and Ga 4p. A shell may have gaps between its marks, so its centre is a mean and needn't be a level. Weight in a distant band can pull a mark far out, and the centre too.", "Densities of states are of both spins, and are converged to about 5%, except beside narrow peaks and in dips. Those at the Fermi level are averaged over about 0.1 eV, so beside a steep edge they take in its tail.", "The rest of the states lies in shells that aren't named, such as most elements' outer s, or in no orbital, as between the atoms. Most metals' empty p shells aren't projected on, so their neighbours' counts and shares take in part of that weight.", "These states are calculated without spin–orbit coupling, which would split Hf 5d."], "caution": "The crystal's structure or ground state is in some doubt; see the notes after the results.", "structure": {"cell": {"a": 6.531, "c": 3.825}, "sites": [["Hf", "3j", 0.0158, 0.4165, 0], ["Co", "1a", 0, 0, 0], ["Co", "1d", "1/3", "2/3", 0.5], ["Ga", "1f", "2/3", "1/3", 0.5], ["Ga", "3k", 0.0128, 0.7631, 0.5]], "relaxed_in": "r²SCAN", "starting_structure": "a guess, made by putting other elements into another crystal's structure, and relaxing or resizing it with learned potentials"}, "values": {"filled_shells": {"Hf 5d": {"electrons_per_atom": 3.0, "centre_eV": -2.33, "lower_mark_eV": -6.1, "upper_mark_eV": -0.5}, "Co 3d": {"electrons_per_atom": 7.9, "centre_eV": -1.64, "lower_mark_eV": -3.1, "upper_mark_eV": -0.6}, "Ga 4s": {"electrons_per_atom": 1.0, "centre_eV": -7.1, "lower_mark_eV": -9.8, "upper_mark_eV": -2.9}, "Ga 4p": {"electrons_per_atom": 2.4, "centre_eV": -3.3, "lower_mark_eV": -7.7, "upper_mark_eV": -0.6}}, "states_at_the_fermi_level_per_eV_per_atom": 0.36, "mean_states_per_eV_per_atom_in_ranges_from_the_fermi_level": {"−1.5 to 0 eV": 1.03, "−0.3 to 0 eV": 0.62, "0 to 0.3 eV": 0.25, "0 to 1.5 eV": 0.4}, "shares_at_the_fermi_level_percent": {"Hf 5d": 38, "Co 3d": 30, "Ga 4p": 25, "Ga 4s": 1, "the rest": 5}, "states_at_the_fermi_level_per_eV_per_atom_of_its_element": {"Hf 5d": 0.4, "Co 3d": 0.49, "Ga 4s": 0.01, "Ga 4p": 0.2}}, "ground_state": {"method": "r²SCAN", "program": "our DFT code", "energy_above_hull_meV_per_atom": 0, "magnetic_order": "antiferromagnetic"}, "notes_on_the_results": {"notes": ["Within 1.5 eV of the Fermi level the density of states, per eV and atom and averaged over about 0.1 eV, is highest (1.53) at −1.40 eV. It stays above half of that from −2.03 to −0.53 eV, which reaches beyond those 1.5 eV. Within 1.5 eV of the Fermi level it is lowest (0.20) at +0.30 eV.", "The remaining notes are on the crystal's structure and ground state.", "Only some starts reach its moments, and DFT often gives such a metal moments that the real one lacks, so this one's may not be real."]}, "run_times": {"this_property": ["Our DFT code, r²SCAN single point with density of states (18 atoms, 245 k-points, 1,296-point k-mesh for the density of states, spin-polarised): 3.4 min on 16 vCPUs (Intel Xeon)."]}}